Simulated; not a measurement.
{"property": "local vibrational modes of a defect", "host": "wurtzite AlN", "formula": "AlN", "defect": "Be on a site of Al paired with Si on a site of Al", "symbol": "Be_Al–Si_Al", "charge": "0", "space_group_of_the_host": "P6_3mc", "series": ["Local modes of Be on a site of Al paired with another defect, in wurtzite AlN", "Local modes of Be_Al–Si_Al in wurtzite AlN, by charge", "Local modes of Be_Al–Si_Al(0) across hosts"], "method": "Every value is calculated by DFT, and not measured, in the plane-wave PAW program VASP 6.6.1, and is in the meta-GGA r²SCAN unless it's under another method's name. The cell has 72 sites, on the lattice of r²SCAN in our DFT code, with one mean-value k-point, a cutoff of 500 eV and the PAW files Al, Be, N_GW_new and Si. Each run began with a rough one in PBEsol. The form and spin that it starts from were the lowest at this charge in HSE06, in a search of many sites, shapes and spins in our DFT code, on an earlier build, in which this charge is stable for some Fermi levels. That leaves out states whose carrier spreads into the host's bands. Such a search misses a lower form in about 4% of cases. r²SCAN relaxed that start, and moved each light atom (Si#2 and Be#1) by ±0.02 Å along three axes. The other force constants began as the perfect supercell's in r²SCAN, with guessed springs for new bonds. Those that a local mode needs were then calculated, by further moves along it, until at least 95% of it lay along calculated moves. That analysis is by our own code. To compare methods, the screened hybrid HSE06 and the GGAs PBEsol and RPBE were each set to relax the defect in that cell, and to move it there along the highest of those modes, up to three (only the highest of a degenerate set), allowing for a small change in their shape. All keep that one lattice. Each method's own would change its values. There is no dispersion term, spin–orbit coupling, temperature or zero-point expansion of the lattice.", "lab_check": "For modes of heavier atoms, r²SCAN passed a check against 45 measured lines in semiconductors, with none in an oxide. It found no mode for one. Its harmonic values of the rest were 2.0% off on average and 9% at worst, and its changes between defects in one host were 8% off, with the right sign in 269 of the 270 that were over 3%. HSE06 was about 2% off, and PBEsol and RPBE 3 to 4% too low. Over both H and heavier atoms, 45 isotope shifts were 4.6% off. Most of the measured lines were read in abstracts, reviews and tables, and no mode in a gap of the host's bands was among them.", "known_error": "In 95 defects in oxides, nitrides and other crystals with wide gaps, a cell of about twice this size changed local modes by 0.5% on average and 2.6% at most, but for one that relaxed otherwise. A 2×2×2 k-mesh changed those of about 120 defects by 0.2% on average and 3% at most. Harder PAW files at 950 eV changed 115 defects' modes by 0.5% on average and 7% at most. Moving every atom changed three defects' by at most 0.2%. A mode near a band's edge can count as local in one cell and not in another, and one can be missed if it's weakly localised, above all in a gap, or if it lies mostly on a displaced neighbour. Under 1,000 cm⁻¹ HSE06's values, which come from its forces, are now and then rough. ", "definitions": "A local mode here lies outside the perfect crystal's phonon bands (over 1% above their top, or in a gap and 2.5% clear of them), and has at least 30% of its kinetic energy on the light atoms and their neighbours. The defect's other atoms may have modes of their own, which are given apart, and only where they were calculated and lie over 2% above the bands. The point group is that of the atoms within about 3 Å of the defect, to 0.05 Å. Modes that it makes degenerate are given as one, at their mean, since the cell's shape and its k-points can split them, and can lower the point group too. Wavenumbers are harmonic unless they're called anharmonic, and are for each element's commonest isotope. Whether a mode shows in infrared absorption or Raman scattering isn't calculated. A light atom's force constants and own wavenumbers are with every other atom held, along its three principal axes, and aren't lines of a spectrum. Its quartiles are those of the wavenumbers among which its kinetic energy along that axis is shared once all atoms move. Inside the host's bands these are rough, since they rest mostly on the perfect crystal's force constants, and are no sharp lines. A small v is a vacancy.", "structure_in_r²SCAN": {"shape": "One Be lies on a 4-fold site of Al, with 4 N at 1.79 to 2.01 Å. One Si lies on a 4-fold site of Al, with 4 N at 1.75 to 1.80 Å. Those two atoms are 3.13 Å apart.", "point_group": "C1", "atoms_Å": {"Be#1": "0.000 0.000 0.000", "Si#2": "3.128 -0.063 -0.057", "N#3": "1.694 -0.894 -0.608", "N#4": "3.162 1.629 -0.619", "N#5": "3.162 -0.052 1.732", "N#6": "0.047 -0.048 1.790", "N#7": "0.044 1.683 -0.624", "N#8": "4.618 -0.895 -0.615", "N#9": "-1.439 -0.919 -0.619"}, "largest_force_left_eV/Å": 0.009}, "electrons_in_r²SCAN": {"net_spin_μB": 0, "least_gap_within_one_spin_at_the_k_point_eV": 5.81, "energies_of_other_net_spins_above_it_unrelaxed_eV": {"2 μB": 5.82}}, "top_of_the_host's_phonon_bands_in_r²SCAN": "898 cm⁻¹, from the force constants of a perfect cell of 160 sites. Those lack the long-range field of the longest longitudinal optical waves, which may lie higher, or in a gap. Without that field a gap among the optical bands can also close, and a mode in it then isn't listed.", "local_modes": [{"r²SCAN_wavenumber_cm⁻¹": 599, "degeneracy": 1, "lies": "in the gap between the host's phonon bands, from 577 to 623 cm⁻¹", "motion": "It's mostly a motion of other atoms, with under a tenth of its kinetic energy on Si#2 and Be#1.", "shares_of_its_kinetic_energy": {"N#4": 0.16, "N#8": 0.16, "N#5": 0.06, "Be#1": 0.03}, "moves_for_a_longest_of_1": {"Be#1": "0.03 0.31 -0.39", "Si#2": "-0.06 0.06 -0.02", "N#3": "0.00 0.13 -0.25", "N#4": "0.36 -0.32 -0.87", "N#5": "-0.37 0.49 0.06", "N#6": "0.05 -0.03 -0.13", "N#7": "0.00 0.29 -0.18", "N#8": "0.05 -0.46 0.88", "N#9": "0.19 0.11 -0.09"}, "changes_of_bonds_with_those_moves": {"Be#1–N#6": 0.27, "Be#1–N#9": -0.13}, "by_method_cm⁻¹": {"r²SCAN": 599, "HSE06": 595, "PBEsol": 588, "RPBE": 593}, "methods'_range_as_%_of_their_mean": 1.8}, {"r²SCAN_wavenumber_cm⁻¹": 593, "degeneracy": 1, "lies": "in the gap between the host's phonon bands, from 577 to 623 cm⁻¹", "motion": "It's mostly a motion of other atoms, with under a tenth of its kinetic energy on Si#2 and Be#1.", "shares_of_its_kinetic_energy": {"Be#1": 0.09, "N#4": 0.09, "N#9": 0.07, "N#7": 0.04, "N#8": 0.04}, "moves_for_a_longest_of_1": {"Be#1": "0.64 0.74 0.20", "Si#2": "-0.13 -0.07 -0.04", "N#3": "0.12 -0.21 0.06", "N#4": "-0.80 -0.06 -0.04", "N#5": "0.06 -0.11 0.15", "N#6": "0.05 0.11 0.13", "N#7": "0.03 0.53 -0.17", "N#8": "0.05 0.48 -0.27", "N#9": "0.49 0.41 0.27"}, "changes_of_bonds_with_those_moves": {"Si#2–N#3": -0.16, "Si#2–N#5": 0.19, "Be#1–N#9": 0.27}, "by_method_cm⁻¹": {"r²SCAN": 593, "HSE06": 591, "PBEsol": 582, "RPBE": 587}, "methods'_range_as_%_of_their_mean": 1.8}], "light_atoms_in_r²SCAN": [{"atom": "Si#2", "neighbours_Å": {"N#3": 1.747, "N#4": 1.783, "N#5": 1.789, "N#8": 1.796}, "principal_axes": [{"axis": "-0.72 -0.64 -0.26", "force_constant_eV/Å²": 34.2, "own_wavenumber_cm⁻¹": 576, "quartiles_cm⁻¹": [350, 470, 760]}, {"axis": "0.41 -0.70 0.59", "force_constant_eV/Å²": 30.0, "own_wavenumber_cm⁻¹": 540, "quartiles_cm⁻¹": [330, 460, 710]}, {"axis": "-0.56 0.32 0.76", "force_constant_eV/Å²": 28.5, "own_wavenumber_cm⁻¹": 527, "quartiles_cm⁻¹": [290, 440, 680]}]}, {"atom": "Be#1", "neighbours_Å": {"N#6": 1.791, "N#7": 1.795, "N#9": 1.816, "N#3": 2.009}, "principal_axes": [{"axis": "-0.02 -0.62 0.79", "force_constant_eV/Å²": 10.8, "own_wavenumber_cm⁻¹": 570, "quartiles_cm⁻¹": [520, 580, 590]}, {"axis": "0.48 0.69 0.55", "force_constant_eV/Å²": 10.4, "own_wavenumber_cm⁻¹": 561, "quartiles_cm⁻¹": [520, 560, 580]}, {"axis": "0.88 -0.39 -0.28", "force_constant_eV/Å²": 6.74, "own_wavenumber_cm⁻¹": 451, "quartiles_cm⁻¹": [340, 410, 460]}]}], "bonds_by_method_Å": {"mean from Si#2 to N#3, N#4, N#5 and N#8": {"r²SCAN": 1.779, "HSE06": 1.776, "PBEsol": 1.781, "RPBE": 1.782}, "mean from Be#1 to N#6, N#7 and N#9": {"r²SCAN": 1.801, "HSE06": 1.797, "PBEsol": 1.795, "RPBE": 1.794}}, "host_crystal": {"primitive_cell_Å": ["3.1071 0.0000 0.0000", "-1.5536 2.6908 0.0000", "0.0000 0.0000 4.9789"], "supercell_matrices": {"72 sites": [[-3, -1, -1], [3, 1, -1], [0, -3, 1]]}}, "run_times": ["r²SCAN relaxation, force constants and local modes, in VASP, in the small cell (72 atoms): 6,105 s on 16 vCPUs (AMD EPYC).", "HSE06 relaxation and displacements, in VASP, in the small cell (72 atoms): 766 s on 16 vCPUs (AMD EPYC).", "PBEsol relaxation and displacements, in VASP, in the small cell (72 atoms): 258 s on 16 vCPUs (AMD EPYC).", "RPBE relaxation and displacements, in VASP, in the small cell (72 atoms): 248 s on 16 vCPUs (AMD EPYC).", "r²SCAN single point at another spin, in VASP, in the small cell (72 atoms): 118 s on 16 vCPUs (AMD EPYC)."]}